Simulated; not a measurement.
{"series": "Paramagnetic pairs with As on a site of N in wurtzite GaN, at the charge +1", "what_changes": "its partner (a small v is a vacancy)", "about": "These values are gathered from the members' own records, and the series may have further members that aren't given here. A pair of members is compared in the methods that have both. The methods disagree on it if two put it in opposite orders, each by more than any stated margin, and it's otherwise too close to tell if one is within that margin. Signs are counted likewise. A percentage is null where the mean size is within the margin. Agreement between methods doesn't show that they're right.", "quantities": [{"quantity": "the principal hyperfine coupling of ⁶⁹Ga, for the shell and along the axis where it's largest in HSE06, in MHz", "methods_and_checks": ["These are calculated by DFT in VASP, in HSE06, a dielectric-dependent PBE0, r²SCAN and PBEsol, all at HSE06's static structure, with no spin–orbit coupling. Even in the hybrids, a small isotropic part can be off by tens of per cent or more for that reason, as each record's tests on radicals show. Each cell has one k-point. For the same spin density a coupling goes as 1/S. Against measured couplings, HSE06's median error in size was 7% for nuclei other than transition-metal guests' own, which passed our check, and 39% for those, which missed it: d³ and d⁵ ions were too small, and the d⁷ and d⁸ ions of Co, Ni and Cu too large."], "members": [{"member": "As_N, S = 1/2", "HSE06": 161.0, "DD-PBE0": 159.0, "r²SCAN": 153.0, "PBEsol": 164.0}, {"member": "B_Ga, S = 1/2", "HSE06": -44.7, "DD-PBE0": -43.0, "r²SCAN": -44.3, "PBEsol": -30.8}, {"member": "Be_i, S = 1/2", "note": "never the lowest charge", "HSE06": 155.0, "DD-PBE0": 159.0, "r²SCAN": 175.0, "PBEsol": 150.0}, {"member": "F_N, S = 1/2", "note": "never the lowest charge", "HSE06": 1469.0, "DD-PBE0": 1434.0, "r²SCAN": 1491.0, "PBEsol": 1321.0}, {"member": "Fe_Ga, S = 2", "note": "has opposed spins", "HSE06": 13.2, "DD-PBE0": 14.1, "r²SCAN": 15.1, "PBEsol": 18.9}, {"member": "Li_Ga, S = 1/2", "note": "perhaps not the lowest state. In PBEsol this coupling differs between the one k-point and a mesh by 10% of the larger.", "HSE06": 73.5, "DD-PBE0": 72.8, "r²SCAN": 69.0, "PBEsol": 79.1}, {"member": "Mn_Ga, S = 3/2", "HSE06": 32.7, "DD-PBE0": 33.1, "r²SCAN": 37.5, "PBEsol": 40.1}, {"member": "P_N, S = 1/2", "HSE06": 128.0, "DD-PBE0": 125.0, "r²SCAN": 120.0, "PBEsol": 131.0}], "agreement": {"margin": 1.0, "all methods": {"on_each_member's_sign": {"agree": 8, "disagree": 0}, "on_each_pair's_order": {"agree": 27, "disagree": 1}}, "DD-PBE0 against HSE06": {"on_each_member's_sign": {"agree": 8, "disagree": 0}, "on_each_pair's_order": {"agree": 27, "disagree": 0, "too_close_to_tell": 1}, "mean_difference": -4.21, "mean_absolute_difference_as_percent_of_the_mean_size": 2.3, "mean_absolute_difference_in_changes_between_members_as_percent_of_their_mean_size": 2.6}, "r²SCAN against HSE06": {"on_each_member's_sign": {"agree": 8, "disagree": 0}, "on_each_pair's_order": {"agree": 27, "disagree": 1}, "mean_difference": 3.58, "mean_absolute_difference_as_percent_of_the_mean_size": 3.4, "mean_absolute_difference_in_changes_between_members_as_percent_of_their_mean_size": 3.2}, "PBEsol against HSE06": {"on_each_member's_sign": {"agree": 8, "disagree": 0}, "on_each_pair's_order": {"agree": 28, "disagree": 0}, "mean_difference": -14.3, "mean_absolute_difference_as_percent_of_the_mean_size": 9.2, "mean_absolute_difference_in_changes_between_members_as_percent_of_their_mean_size": 10.3}}}, {"quantity": "the principal hyperfine coupling of ¹⁴N, for the shell and along the axis where it's largest in HSE06, in MHz", "methods_and_checks": ["These are calculated by DFT in VASP, in HSE06, a dielectric-dependent PBE0, r²SCAN and PBEsol, all at HSE06's static structure, with no spin–orbit coupling. Even in the hybrids, a small isotropic part can be off by tens of per cent or more for that reason, as each record's tests on radicals show. Each cell has one k-point. For the same spin density a coupling goes as 1/S. Against measured couplings, HSE06's median error in size was 7% for nuclei other than transition-metal guests' own, which passed our check, and 39% for those, which missed it: d³ and d⁵ ions were too small, and the d⁷ and d⁸ ions of Co, Ni and Cu too large."], "members": [{"member": "As_N, S = 1/2", "HSE06": 16.4, "DD-PBE0": 16.1, "r²SCAN": 18.5, "PBEsol": 15.2}, {"member": "B_Ga, S = 1/2", "HSE06": 20.9, "DD-PBE0": 20.1, "r²SCAN": 22.9, "PBEsol": 16.7}, {"member": "Be_i, S = 1/2", "note": "never the lowest charge", "HSE06": 59.1, "DD-PBE0": 59.3, "r²SCAN": 61.1, "PBEsol": 53.3}, {"member": "F_N, S = 1/2", "note": "never the lowest charge", "HSE06": 25.9, "DD-PBE0": 25.5, "r²SCAN": 27.7, "PBEsol": 23.6}, {"member": "Fe_Ga, S = 2", "note": "has opposed spins", "HSE06": 5.33, "DD-PBE0": 5.26, "r²SCAN": 6.81, "PBEsol": 4.61}, {"member": "Li_Ga, S = 1/2", "note": "perhaps not the lowest state", "HSE06": 42.4, "DD-PBE0": 40.2, "r²SCAN": 44.2, "PBEsol": 33.4}, {"member": "Mn_Ga, S = 3/2", "HSE06": -10.6, "DD-PBE0": -8.94, "r²SCAN": -6.66, "PBEsol": -5.49}, {"member": "P_N, S = 1/2", "HSE06": 17.2, "DD-PBE0": 16.8, "r²SCAN": 19.1, "PBEsol": 15.6}], "agreement": {"margin": 1.0, "all methods": {"on_each_member's_sign": {"agree": 8, "disagree": 0}, "on_each_pair's_order": {"agree": 27, "disagree": 0, "too_close_to_tell": 1}}, "DD-PBE0 against HSE06": {"on_each_member's_sign": {"agree": 8, "disagree": 0}, "on_each_pair's_order": {"agree": 27, "disagree": 0, "too_close_to_tell": 1}, "mean_difference": -0.289, "mean_absolute_difference_as_percent_of_the_mean_size": 3.0, "mean_absolute_difference_in_changes_between_members_as_percent_of_their_mean_size": 4.7}, "r²SCAN against HSE06": {"on_each_member's_sign": {"agree": 8, "disagree": 0}, "on_each_pair's_order": {"agree": 27, "disagree": 0, "too_close_to_tell": 1}, "mean_difference": 2.13, "mean_absolute_difference_as_percent_of_the_mean_size": 8.6, "mean_absolute_difference_in_changes_between_members_as_percent_of_their_mean_size": 2.8}, "PBEsol against HSE06": {"on_each_member's_sign": {"agree": 8, "disagree": 0}, "on_each_pair's_order": {"agree": 27, "disagree": 0, "too_close_to_tell": 1}, "mean_difference": -2.46, "mean_absolute_difference_as_percent_of_the_mean_size": 15.1, "mean_absolute_difference_in_changes_between_members_as_percent_of_their_mean_size": 19.0}}}]}